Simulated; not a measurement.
{"formula": "AgTeO4", "space_group": "P2_1/c", "property": "band gap", "method": {"name": "HSE06, without phonons or spin–orbit coupling, but for the values that name the coupling", "program": "dft", "known_error": "We have no test on such magnets, and in our tests on 44 magnetic insulators of 3d metals HSE06 missed the measured gap by 0.7 eV on average."}, "notes": ["Whether the gap is direct is judged in the zone of the magnetic cell, which is twice as large as the crystal's primitive cell and folds its bands.", "That is with the moments along c, and is only an estimate, since a magnet's band edges may be other states in the two methods.", "The remaining notes are on the crystal's structure and ground state.", "r²SCAN can choose the wrong magnetic order, or give one to a crystal that really has none."], "caution": "The crystal's structure or ground state is in some doubt; see the notes after the results.", "structure": {"cell": {"a": 5.679, "b": 4.829, "c": 5.393, "beta": 105.21}, "sites": [["Ag", "2a", 0, 0, 0], ["Te", "2d", 0.5, 0, 0.5], ["O", "4e", 0.1785, 0.1429, 0.3744], ["O", "4e", 0.3863, 0.6896, 0.2687]], "relaxed_in": "r²SCAN", "starting_structure": "a guess, made by putting other elements into another crystal's structure, and relaxing or resizing it with learned potentials"}, "values": {"band_gap_eV": 1.58, "gap_type": "indirect", "least_direct_gap_eV": 1.65, "band_gap_with_spin_orbit_eV": 1.55, "sizes_of_the_largest_moments_within_atomic_spheres_μB": {"Ag": 0.51}}, "ground_state": {"method": "r²SCAN", "program": "dft", "energy_above_hull_meV_per_atom": 0, "band_gap_eV": 0.19, "band_gap_with_spin_orbit_eV": 0.16, "magnetic_order": "antiferromagnetic"}, "notes_on_the_results": {"notes": ["The gap with spin–orbit coupling is HSE06's, less the 0.03 eV that the coupling takes from the gap in r²SCAN on this structure.", "The coupling changes the ground state's gap, and its direct gaps on average, by so little that the bands are taken not to be inverted by it.", "The remaining notes are on the crystal's structure and ground state.", "Learned potentials relaxed some other structures of this formula and put them higher, and DFT didn't calculate them, so one may still be lower."]}, "run_times": {"this_property": ["HSE06 single point with band energies, 2 runs (24 atoms, 24 k-points, bands at 5 k-points, spin-polarised): 59 to 61 s each on 16 vCPUs (AMD EPYC)."]}}